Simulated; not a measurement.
{"series": "The 180° wall on (10-10), the zigzag inversion boundary IDB*, in AlN with about 17% of its Al replaced, in arrangement 2", "what_changes": "the guests", "about": "These values are gathered from the members' own records, and the series may have further members that aren't given here. A pair of members is compared in the methods that have both. The methods disagree on it if two put it in opposite orders, each by more than any stated margin, and it's otherwise too close to tell if one is within that margin. Signs are counted likewise. A percentage is null where the mean size is within the margin. Agreement between methods doesn't show that they're right.", "quantities": [{"quantity": "the wall's energy, in mJ/m²", "methods_and_checks": ["Plane-wave PAW DFT at 0 K in the DFT code. The structures are r²SCAN+rVV10's, and the other methods are single points on those, scaled to their own lattices. No directly measured wall energy was found to check these against."], "members": [{"member": "B", "r²SCAN+rVV10": 231.0, "r²SCAN": 219.0, "PBEsol": 224.0, "LDA": 239.0, "HSE06": 219.0}, {"member": "Ga", "r²SCAN+rVV10": 275.0, "r²SCAN": 261.0, "PBEsol": 268.0, "LDA": 283.0, "HSE06": 263.0}, {"member": "Sc", "r²SCAN+rVV10": 177.0, "r²SCAN": 167.0, "PBEsol": 173.0, "LDA": 182.0, "HSE06": 168.0}, {"member": "Y", "r²SCAN+rVV10": 106.0, "r²SCAN": 97.0, "PBEsol": 106.0, "LDA": 112.0, "HSE06": 96.0}], "agreement": {"margin": 10.0, "all methods": {"on_each_member's_sign": {"agree": 4, "disagree": 0}, "on_each_pair's_order": {"agree": 6, "disagree": 0}}, "r²SCAN against r²SCAN+rVV10": {"on_each_member's_sign": {"agree": 4, "disagree": 0}, "on_each_pair's_order": {"agree": 6, "disagree": 0}, "mean_difference": -11.2, "mean_absolute_difference_as_percent_of_the_mean_size": 5.7, "mean_absolute_difference_in_changes_between_members_as_percent_of_their_mean_size": 3.0}, "PBEsol against r²SCAN+rVV10": {"on_each_member's_sign": {"agree": 4, "disagree": 0}, "on_each_pair's_order": {"agree": 6, "disagree": 0}, "mean_difference": -4.5, "mean_absolute_difference_as_percent_of_the_mean_size": 2.3, "mean_absolute_difference_in_changes_between_members_as_percent_of_their_mean_size": 4.3}, "LDA against r²SCAN+rVV10": {"on_each_member's_sign": {"agree": 4, "disagree": 0}, "on_each_pair's_order": {"agree": 6, "disagree": 0}, "mean_difference": 6.75, "mean_absolute_difference_as_percent_of_the_mean_size": 3.4, "mean_absolute_difference_in_changes_between_members_as_percent_of_their_mean_size": 2.0}, "HSE06 against r²SCAN+rVV10": {"on_each_member's_sign": {"agree": 4, "disagree": 0}, "on_each_pair's_order": {"agree": 6, "disagree": 0}, "mean_difference": -10.8, "mean_absolute_difference_as_percent_of_the_mean_size": 5.4, "mean_absolute_difference_in_changes_between_members_as_percent_of_their_mean_size": 2.0}}}, {"quantity": "the mean barrier to one step of the wall, in mJ/m²", "methods_and_checks": ["Plane-wave PAW DFT at 0 K in the DFT code. The structures are r²SCAN+rVV10's, and the other methods are single points on those, scaled to their own lattices. These barriers are for a periodic cell, and none has been checked against a measurement. In AlN eight defects' effects on one changed by 100% of their mean size, on average, in a cell of twice the area. The wall was held flat, so that all the rows of atoms in one plane reverse together. A wall that moves row by row meets lower barriers."], "members": [{"member": "B", "r²SCAN+rVV10": 495.0, "r²SCAN": 492.0, "PBEsol": 474.0, "LDA": 502.0, "HSE06": 502.0}, {"member": "Ga", "r²SCAN+rVV10": 562.0, "r²SCAN": 561.0, "PBEsol": 516.0, "LDA": 544.0, "HSE06": 557.0}, {"member": "Sc", "r²SCAN+rVV10": 440.0, "r²SCAN": 440.0, "PBEsol": 396.0, "LDA": 417.0, "HSE06": 433.0}, {"member": "Y", "r²SCAN+rVV10": 462.0, "r²SCAN": 461.0, "PBEsol": 415.0, "LDA": 437.0, "HSE06": 455.0}], "agreement": {"margin": 10.0, "all methods": {"on_each_member's_sign": {"agree": 4, "disagree": 0}, "on_each_pair's_order": {"agree": 6, "disagree": 0}}, "r²SCAN against r²SCAN+rVV10": {"on_each_member's_sign": {"agree": 4, "disagree": 0}, "on_each_pair's_order": {"agree": 6, "disagree": 0}, "mean_difference": -1.25, "mean_absolute_difference_as_percent_of_the_mean_size": 0.3, "mean_absolute_difference_in_changes_between_members_as_percent_of_their_mean_size": 2.3}, "PBEsol against r²SCAN+rVV10": {"on_each_member's_sign": {"agree": 4, "disagree": 0}, "on_each_pair's_order": {"agree": 6, "disagree": 0}, "mean_difference": -39.5, "mean_absolute_difference_as_percent_of_the_mean_size": 8.1, "mean_absolute_difference_in_changes_between_members_as_percent_of_their_mean_size": 20.1}, "LDA against r²SCAN+rVV10": {"on_each_member's_sign": {"agree": 4, "disagree": 0}, "on_each_pair's_order": {"agree": 6, "disagree": 0}, "mean_difference": -14.8, "mean_absolute_difference_as_percent_of_the_mean_size": 3.7, "mean_absolute_difference_in_changes_between_members_as_percent_of_their_mean_size": 25.3}, "HSE06 against r²SCAN+rVV10": {"on_each_member's_sign": {"agree": 4, "disagree": 0}, "on_each_pair's_order": {"agree": 6, "disagree": 0}, "mean_difference": -3.0, "mean_absolute_difference_as_percent_of_the_mean_size": 1.3, "mean_absolute_difference_in_changes_between_members_as_percent_of_their_mean_size": 11.0}}}]}